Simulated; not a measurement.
{"title": "I dissolved in ZrN, between its sites and at its vacancies", "series": ["I in conducting nitrides, at vacancies", "I in conducting nitrides, between the sites", "Light impurities in ZrN, at N vacancies", "Light impurities in ZrN, at Zr vacancies", "Light impurities in ZrN, between the sites"], "method": "Plane-wave PAW DFT in VASP 6.6.1, in a neutral periodic cell of the ideal crystal, of fixed size, with no spin–orbit coupling. The supercells have no spin, though PBEsol tested the guest's main structures for a moment. The learned potentials PET-OMat-S 1.0 and PET-MAD-S 1.6 proposed structures and shaped the optimiser's steps, and give none of the values. r²SCAN relaxed them with quicker settings: a coarse 2×2×2 k-mesh, a smearing of 0.2 eV, a cutoff of 400 eV, and softer PAW datasets, some with fewer semicore shells. Those also gave the guest's force constants, by central differences with the host held still. Its final energies are single points at 500 eV, with the recommended or harder datasets, on a 6×6×6 mesh in the coarse mesh's density (Harris's energy), extrapolated from a smearing of 0.1 eV to none. For those each structure was given any symmetry that it had within 0.1 Å, and stretched to those datasets' lattice, which was relaxed at 800 eV. r²SCAN+rVV10, PBEsol and RPBE gave single points at those structures on the coarse mesh, stretched to each one's own lattice (for r²SCAN+rVV10 only to first order, by the pressure), and take r²SCAN's correction for the mesh and its force constants. Each relaxed its own gases and elements.", "search": "Each potential relaxed the guest from starts all over the crystal and within 2.8 Å of each vacancy, and shook the lowest forms. Forms with a neighbour of another element in the vacancy, and the guest at that neighbour's site, were also sought. r²SCAN screened the unlike low ones by single points, and relaxed the likeliest. A lower form can be missed, and the guest meets no other defect or guest. Twenty random cases were searched again, harder and from another seed but with the same potentials. They gave no lower interstitial, and one trap that was 0.04 eV lower. ", "definitions": "A solution energy is that of putting one guest atom in the crystal, in the lowest form found, and is positive where that costs energy. It's static unless it has the zero-point energies, of the guest and the gas alone. At a vacancy the guest may take the empty site or lie beside it, and the removed atom joins its own pure element (N₂ gas; hexagonal close-packed Zr), so those energies are lower in a crystal that is poor in that element, and the sites are not for one equilibrium. A binding energy is that gained when an interstitial guest meets a vacancy that is already there. A solubility is the guests per host atom in equilibrium with 1 bar of each named gas, for an ideal gas and guests that don't meet. Above about −2 it only says how far the guest's activity must fall for the solution to be dilute, and any compound that the guest forms with the host would cap it. Values at a temperature count the guest's own harmonic vibrations and its equivalent places, but not the host's vibrations, expansion, melting or changes of phase, which can be worth a decade or two. A relaxation volume is the defect's swelling of the crystal at a fixed shape: the rise in the cell's pressure times its volume, over the bulk modulus for an even scaling of the perfect crystal. A free crystal's can differ much where the crystal is anisotropic or its atoms shift under pressure, and a small one even in sign. The strain energy is roughly what the even swelling would release, and hasn't been taken off.", "known_errors": "We found no sound measurement for this sort of guest and host, so these values are unchecked. In tests, a still finer mesh moved solution and binding energies by up to 0.07 eV (6%) in eight cases, harder datasets at 600 eV by up to 0.04 eV (1%) in six, and a self-consistent density moved five solution energies by up to 0.03 eV (1%). Seventeen metals' vacancies were within 3% of a second program's. The fine mesh's own correction can be 0.6 eV (20 to 60%), so the other methods, which borrow it, aren't wholly independent. The cell's size wasn't tested. Relaxation volumes come from the coarse mesh, and were up to 12% off for five interstitials, and probably about 20% for copper's vacancy, though one doubtful test gave 50%.", "doubts": ["Some of these results are doubtful; see the notes after them."], "host": {"name": "ZrN", "structure": "rock salt", "space_group": "Fm-3m (225)", "r²SCAN lattice constants, Å": [4.586, 4.586, 4.586], "r²SCAN bulk modulus, under a uniform stretch with no relaxation, GPa": 263, "supercell": "128 sites, about 13 Å or more from their images", "formation energy, eV per atom": {"r²SCAN": -1.94, "r²SCAN+rVV10": -2.03, "PBEsol": -1.94, "RPBE": -1.55}, "r²SCAN mean Bader charges, e": {"Zr": 1.96, "N": -1.96}}, "forms": {"as an interstitial": {"solution energy, eV": {"from I₂ gas": {"static": {"r²SCAN": 12.76, "r²SCAN+rVV10": 12.64, "PBEsol": 12.61, "RPBE": 12.48}, "with zero-point energies": {"r²SCAN": 12.8, "r²SCAN+rVV10": 12.67, "PBEsol": 12.64, "RPBE": 12.52}}, "from HI, leaving H₂": {"static": {"r²SCAN": 12.84, "r²SCAN+rVV10": 12.71, "PBEsol": 12.69, "RPBE": 12.52}, "with zero-point energies": {"r²SCAN": 12.87, "r²SCAN+rVV10": 12.74, "PBEsol": 12.73, "RPBE": 12.56}}}, "agreement": "r²SCAN, r²SCAN+rVV10, PBEsol and RPBE put the static solution energy from I₂ gas from 12.48 to 12.76 eV, a spread of 2% of r²SCAN's value.", "log₁₀ of the solubility in this form": {"under I₂": {"100 °C": {"r²SCAN": -177.2, "r²SCAN+rVV10": -175.5, "PBEsol": -175.1, "RPBE": -173.4}, "400 °C": {"r²SCAN": -100.1, "r²SCAN+rVV10": -99.2, "PBEsol": -99.0, "RPBE": -98.0}, "800 °C": {"r²SCAN": -64.4, "r²SCAN+rVV10": -63.8, "PBEsol": -63.6, "RPBE": -63.1}}, "under HI and H₂": {"100 °C": {"r²SCAN": -178.9, "r²SCAN+rVV10": -177.0, "PBEsol": -176.9, "RPBE": -174.6}, "400 °C": {"r²SCAN": -101.3, "r²SCAN+rVV10": -100.3, "PBEsol": -100.2, "RPBE": -98.9}, "800 °C": {"r²SCAN": -65.2, "r²SCAN+rVV10": -64.6, "PBEsol": -64.5, "RPBE": -63.8}}}, "r²SCAN's lowest form": {"form": "The guest is on a site of N, 0.06 Å from its centre. An atom of N (3.8 Å from the guest) lies off the sites, or shares one.", "guest's nearest atoms' distances, Å": {"Zr": [2.63, 2.63, 2.63, 2.65, 2.65, 2.65], "N": [3.21, 3.23, 3.23, 3.26, 3.26, 3.29, 3.29, 3.3, 3.3, 3.31, 3.31, 3.34]}, "guest's Bader charge, e": -0.82, "guest's Bader volume, Å³": 22.6, "quanta of the guest's vibrations, meV": [27, 28, 29], "relaxation volume, Å³": 37.7, "strain energy of the fixed cell, eV": 0.76, "atoms around the guest (x y z from it, Å)": "Zr -0.13 -0.13 2.62; Zr -0.07 2.63 -0.09; Zr 2.63 -0.07 -0.09; Zr -2.65 -0.06 -0.01; Zr -0.06 -2.65 -0.01; Zr -0.07 -0.07 -2.65; N 2.27 2.27 -0.02; N -0.22 2.47 2.08; N 2.47 -0.22 2.08; N 2.25 -0.03 -2.36; N -0.03 2.25 -2.36; N 2.29 -2.36 -0.04; N -2.36 2.29 -0.04; N -0.04 -2.35 -2.32; N -2.35 -0.04 -2.32; N -2.37 -0.05 2.31; N -0.05 -2.37 2.31; N -2.36 -2.36 -0.02"}}, "at the N vacancy": {"lone vacancy's formation energy, eV": {"r²SCAN": 3.48, "r²SCAN+rVV10": 3.66, "PBEsol": 3.41, "RPBE": 2.63}, "solution energy, with the making of the vacancy, eV": {"from I₂ gas": {"static": {"r²SCAN": 10.34, "r²SCAN+rVV10": 10.27, "PBEsol": 9.78, "RPBE": 9.57}, "with zero-point energies": {"r²SCAN": 10.37, "r²SCAN+rVV10": 10.3, "PBEsol": 9.81, "RPBE": 9.6}}, "from HI, leaving H₂": {"static": {"r²SCAN": 10.42, "r²SCAN+rVV10": 10.34, "PBEsol": 9.87, "RPBE": 9.61}, "with zero-point energies": {"r²SCAN": 10.45, "r²SCAN+rVV10": 10.37, "PBEsol": 9.9, "RPBE": 9.64}}}, "binding energy, eV": {"static": {"r²SCAN": 5.9, "r²SCAN+rVV10": 6.03, "PBEsol": 6.24, "RPBE": 5.55}, "with zero-point energies": {"r²SCAN": 5.9, "r²SCAN+rVV10": 6.03, "PBEsol": 6.24, "RPBE": 5.55}}, "agreement": "r²SCAN, r²SCAN+rVV10, PBEsol and RPBE put the static binding energy from 5.55 to 6.24 eV, a spread of 12% of r²SCAN's value.", "log₁₀ of the vacancies per host atom that would trap half of the guests": {"100 °C": {"r²SCAN": -78.6, "r²SCAN+rVV10": -80.3, "PBEsol": -83.1, "RPBE": -73.8}, "400 °C": {"r²SCAN": -43.1, "r²SCAN+rVV10": -44.0, "PBEsol": -45.6, "RPBE": -40.4}, "800 °C": {"r²SCAN": -26.6, "r²SCAN+rVV10": -27.2, "PBEsol": -28.2, "RPBE": -25.0}}, "in r²SCAN": {"form": "The guest is on a site of N, 0.0 Å from its centre.", "guest's nearest atoms' distances, Å": {"Zr": [2.63, 2.63, 2.63, 2.63, 2.63, 2.63], "N": [3.27, 3.27, 3.27, 3.27, 3.27, 3.27, 3.27, 3.27, 3.27, 3.27, 3.27, 3.27]}, "guest's Bader charge, e": -0.82, "guest's Bader volume, Å³": 22.4, "quanta of the guest's vibrations, meV": [28, 28, 28], "relaxation volume, Å³": 24.6, "strain energy of the fixed cell, eV": 0.32, "atoms around the guest (x y z from it, Å)": "Zr -2.63 0.00 0.00; Zr 0.00 -2.63 0.00; Zr 0.00 0.00 2.63; Zr 0.00 0.00 -2.63; Zr 0.00 2.63 0.00; Zr 2.63 0.00 0.00; N 0.00 2.31 2.31; N 0.00 -2.31 -2.31; N 2.31 0.00 2.31; N 2.31 -2.31 0.00; N -2.31 0.00 -2.31; N -2.31 2.31 0.00; N 2.31 2.31 0.00; N 2.31 0.00 -2.31; N 0.00 2.31 -2.31; N -2.31 -2.31 0.00; N -2.31 0.00 2.31; N 0.00 -2.31 2.31"}}, "at the Zr vacancy": {"lone vacancy's formation energy, eV": {"r²SCAN": 2.6, "r²SCAN+rVV10": 2.85, "PBEsol": 3.43, "RPBE": 2.4}, "solution energy, with the making of the vacancy, eV": {"from I₂ gas": {"static": {"r²SCAN": 9.16, "r²SCAN+rVV10": 9.03, "PBEsol": 9.39, "RPBE": 9.14}, "with zero-point energies": {"r²SCAN": 9.18, "r²SCAN+rVV10": 9.05, "PBEsol": 9.41, "RPBE": 9.16}}, "from HI, leaving H₂": {"static": {"r²SCAN": 9.24, "r²SCAN+rVV10": 9.1, "PBEsol": 9.47, "RPBE": 9.18}, "with zero-point energies": {"r²SCAN": 9.26, "r²SCAN+rVV10": 9.12, "PBEsol": 9.49, "RPBE": 9.2}}}, "binding energy, eV": {"static": {"r²SCAN": 6.2, "r²SCAN+rVV10": 6.45, "PBEsol": 6.65, "RPBE": 5.74}, "with zero-point energies": {"r²SCAN": 6.21, "r²SCAN+rVV10": 6.47, "PBEsol": 6.66, "RPBE": 5.76}}, "agreement": "r²SCAN, r²SCAN+rVV10, PBEsol and RPBE put the static binding energy from 5.74 to 6.65 eV, a spread of 15% of r²SCAN's value.", "log₁₀ of the vacancies per host atom that would trap half of the guests": {"100 °C": {"r²SCAN": -83.9, "r²SCAN+rVV10": -87.3, "PBEsol": -90.0, "RPBE": -77.8}, "400 °C": {"r²SCAN": -46.6, "r²SCAN+rVV10": -48.5, "PBEsol": -49.9, "RPBE": -43.2}, "800 °C": {"r²SCAN": -29.3, "r²SCAN+rVV10": -30.5, "PBEsol": -31.4, "RPBE": -27.1}}, "in r²SCAN": {"form": "The guest is on a site of Zr, 0.37 Å from its centre.", "guest's nearest atoms' distances, Å": {"N": [2.46, 2.65, 2.65, 2.65, 2.65, 2.88], "Zr": [2.87, 2.87, 2.87, 2.87]}, "guest's Bader charge, e": -0.41, "guest's Bader volume, Å³": 21.7, "quanta of the guest's vibrations, meV": [19, 19, 22], "relaxation volume, Å³": 14.5, "strain energy of the fixed cell, eV": 0.11, "atoms around the guest (x y z from it, Å)": "N 0.00 -2.46 0.00; N 2.61 0.46 0.00; N 0.00 0.46 -2.61; N 0.00 0.46 2.61; N -2.61 0.46 0.00; Zr 0.00 -1.84 -2.20; Zr 2.20 -1.84 0.00; Zr -2.20 -1.84 0.00; Zr 0.00 -1.84 2.20; N 0.00 2.88 0.00; Zr 2.27 0.38 2.27; Zr -2.27 0.38 -2.27; Zr 2.27 0.38 -2.27; Zr -2.27 0.38 2.27; Zr 0.00 2.65 2.26; Zr -2.26 2.65 0.00; Zr 2.26 2.65 0.00; Zr 0.00 2.65 -2.26"}}}, "notes_on_the_results": {"doubts": ["In the lowest interstitial at least one of the host's atoms has left its own site, which may take a high barrier. The values assume that such an atom stays near, though it may go off altogether and leave the guest with a vacancy. By the quicker settings, the guest in the undisturbed crystal lies about 3.7 eV higher, and would have a higher solution energy, a stronger binding to vacancies and perhaps a lower barrier, by up to that much.", "The fixed cell holds 0.76 eV of strain with the lowest interstitial, and in a larger one its energy would probably be lower by half of that or more.", "The fixed cell holds 0.32 eV of strain with the guest at the N vacancy, and in a larger one its energy would probably be lower by half of that or more."]}, "run_times": ["a perfect crystal, relaxed in r²SCAN in VASP, 3 runs (2 atoms): 53 to 218 s each on 32 vCPUs (AMD EPYC).", "a perfect crystal, relaxed in PBEsol in VASP, 2 runs (2 atoms): 59 to 96 s each on 32 vCPUs (AMD EPYC).", "a perfect crystal, relaxed in RPBE in VASP, 2 runs (2 atoms): 71 to 82 s each on 32 vCPUs (AMD EPYC).", "a perfect crystal, relaxed in r²SCAN+rVV10 in VASP, 2 runs (2 atoms): 97 to 293 s each on 32 vCPUs (AMD EPYC, Intel Xeon).", "a reference gas, relaxed in r²SCAN in VASP, with its vibrations, 4 runs (2 atoms): 191 to 381 s each on 16 vCPUs (AMD EPYC, Intel Xeon).", "a reference gas, relaxed in PBEsol in VASP, with its vibrations, 4 runs (2 atoms): 65 to 195 s each on 16 vCPUs (AMD EPYC).", "a reference gas, relaxed in RPBE in VASP, with its vibrations, 4 runs (2 atoms): 65 to 185 s each on 16 vCPUs (AMD EPYC).", "a reference gas, relaxed in r²SCAN+rVV10 in VASP, with its vibrations, 4 runs (2 atoms): 435 to 1,448 s each on 16 vCPUs (AMD EPYC, Intel Xeon).", "single points in r²SCAN and r²SCAN+rVV10 in VASP, with Bader charges by critic2, and r²SCAN's levels on the fine mesh, 7 runs (127 to 129 atoms): 4,235 to 13,373 s each on 32 vCPUs (AMD EPYC, Intel Xeon).", "a PBEsol single point in VASP, on the coarse mesh, 7 runs (127 to 129 atoms): 916 to 1,409 s each on 16 vCPUs (AMD EPYC).", "a RPBE single point in VASP, on the coarse mesh, 7 runs (127 to 129 atoms): 791 to 1,371 s each on 16 vCPUs (AMD EPYC, Intel Xeon).", "a search for forms and paths with the learned potential PET-OMat-S 1.0, which only proposes structures (129 atoms): 3,348 s on 8 vCPUs (Intel Xeon).", "a search for forms and paths with the learned potential PET-MAD-S 1.6, which only proposes structures (129 atoms): 4,333 s on 8 vCPUs (Intel Xeon).", "the choice of the next runs, with any further paths from the learned potential PET-OMat-S 1.0, 11 runs: 2 to 6 s each on 4 vCPUs (AMD EPYC, Intel Xeon).", "a r²SCAN single point in VASP, to screen a proposed structure, 34 runs (128 to 129 atoms): 823 to 1,810 s each on 16 vCPUs (AMD EPYC, Intel Xeon).", "a r²SCAN relaxation in VASP, with the guest's force constants, 8 runs (128 to 129 atoms): 3,267 to 10,166 s each on 32 vCPUs (AMD EPYC, Intel Xeon).", "a r²SCAN search for a saddle in VASP, with the guest's force constants and a descent to its ends, 5 runs (129 atoms): 5,714 to 30,826 s each on 32 vCPUs (AMD EPYC, Intel Xeon).", "PBEsol single points in VASP, with and without spin, 4 runs (128 to 129 atoms): 2,279 to 2,962 s each on 16 vCPUs (AMD EPYC).", "a search for single sites' forms with the learned potential PET-MAD-S 1.6, which only proposes structures, 2 runs (127 atoms): 425 to 513 s each on 4 vCPUs (AMD EPYC).", "a search for single sites' forms with the learned potential PET-OMat-S 1.0, which only proposes structures, 2 runs (127 atoms): 421 to 538 s each on 4 vCPUs (AMD EPYC).", "a r²SCAN relaxation in VASP, 2 runs (127 atoms): 2,337 to 2,758 s each on 32 vCPUs (AMD EPYC).", "a search for the guest's forms at a vacancy with the learned potential PET-OMat-S 1.0, which only proposes structures, 4 runs (128 atoms): 140 to 202 s each on 8 vCPUs (AMD EPYC, Intel Xeon).", "a search for the guest's forms at a vacancy with the learned potential PET-MAD-S 1.6, which only proposes structures, 2 runs (128 atoms): 272 to 285 s each on 8 vCPUs (AMD EPYC, Intel Xeon)."]}